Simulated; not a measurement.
{"material": "P4₂/mnm GeO₂(101) on C2/c PrNbO₄(110)", "family": "junctions of semiconductors and insulators", "design": {"substrate": "PrNbO4", "film": "GeO2", "fit": 1}, "method": "One abrupt interface between two stoichiometric slabs in vacuum, at 0 K, with the film strained to the substrate. Indices are on the axes of each space group's standard setting. Each crystal was relaxed beforehand in r²SCAN+rVV10 in VASP. The learned potential PET-MAD ranked its faces and endings, and with D3 chose the arrangement, and but for magnetic metals and some other magnets set the film's thinning and inner displacements and each slab's far face, which DFT holds as they are. r²SCAN+rVV10 in our DFT code (PAW, 480 eV, dipole correction) relaxed up to 6 Å on each side of the interface, and the same atoms of each slab alone, for up to three pairs of endings. The values are those of the pair with the highest work of separation less the cost of its two cuts, which is the potential's less what the bare slabs gain in DFT. Band edges are those of the unstrained bulk crystals in HSE06, plus any spin–orbit shift from r²SCAN in VASP, lined up by the atoms' potentials in each slab's middle, and followed to the interface along any field there.", "check_against_measurements": {"summary": "The valence offsets were compared with published measurements on 103 pairs, whatever face was measured, and the conduction offsets on 40, many of them derived from measured gaps. They were 0.91 and 0.93 eV off (root mean square). Half of the valence offsets were within 0.38 eV, but 19 missed by over 1 eV, and the worst by 3.9 eV. Sorted afterwards, those with a face that is said to be made neutral by a partly filled plane, or with a warning of a field, did no better than predicting no change, and those with a gap of over 6 eV were about 1.2 eV off. The work and the dipole are unchecked. About a fifth of the library was added after this comparison: most of its magnets, ordered alloys and semimetals, every crystal of over 24 atoms, and those with Pr, Nd or a noble gas.", "properties": {"valence offset": {"bar": "missed, with a mean error in a change of 0.92 eV, against a bar of 0.35 and 1.76 for predicting no change", "least_change_taken_as_resolved": "0.95 eV"}, "conduction offset": {"bar": "missed, with a mean error in a change of 0.70 eV, against a bar of 0.35 and 1.42 for predicting no change", "least_change_taken_as_resolved": "0.95 eV"}}}, "warnings": ["The 4f electrons of Pr are held in the core, as for a trivalent atom, by pslibrary's PAW files with an added f projector that was set by agreement with VASP.", "In real PrNbO₄, 4f levels can lie inside this gap, which may then be narrower by over 1 eV, with a higher valence edge, and neither code has them.", "Nothing tests how far the two crystals would react in time, or whether this interface could be grown. Other faces, endings or oxygen contents can give very different values."], "substrate": {"formula": "PrNbO4", "space_group": "C2/c", "lattice_lengths_A": [7.299, 11.378, 5.19], "face": "(110)", "cells_in_the_ending": 1, "outer_planes_before_relaxing": "PrO, O at 0.5 Å, O at 0.8 Å, NbO at 1.4 Å", "on_the_relaxed_bare_face": "each element's outermost atom lies at a depth of 0.0 Å for O, 0.4 Å for Pr and 1.3 Å for Nb", "hse06_gap_eV": 5.24, "r2scan_rvv10_gap_without_spin_orbit_coupling_eV": 4.17, "spin_orbit_coupling_included": true, "bare_ionisation_energy_eV": 5.88, "bare_electron_affinity_eV": 0.65}, "film": {"formula": "GeO2", "space_group": "P4_2/mnm", "lattice_lengths_A": [4.4, 4.4, 2.875], "face": "(101)", "cells_in_the_ending": 1, "outer_planes_before_relaxing": "O₂, Ge₂ at 0.7 Å, O₂ at 1.5 Å, O₂ at 2.4 Å", "on_the_relaxed_bare_face": "each element's outermost atom lies at a depth of 0.0 Å for O and 0.9 Å for Ge", "note": "The lattice lengths are the unstrained crystal's, and the bare levels the strained film's.", "hse06_gap_eV": 3.75, "r2scan_rvv10_gap_without_spin_orbit_coupling_eV": 2.51, "spin_orbit_coupling_included": true, "bare_ionisation_energy_eV": 9.03, "bare_electron_affinity_eV": 5.28}, "fit": "3 cells of GeO₂(101) on 2 of PrNbO₄(110), with [10-1] along [001], in 65.5 Å² and 240 atoms; the film is strained by −0.7% and −4.9% in the plane and +2.2% along its normal", "values": {"valence_offset_eV": -0.53, "conduction_offset_eV": -2.02, "work_of_separation_J_per_m2": 1.17, "shortest_distance_across_A": 1.85, "interface_dipole_eV": 2.61, "alignment": "staggered (type II), with the lower conduction edge in GeO₂ and the higher valence edge in PrNbO₄"}, "standard_errors": {}, "definitions": {"valence_offset_eV": "The film's valence edge less the substrate's.", "conduction_offset_eV": "The film's conduction edge less the substrate's.", "work_of_separation_J_per_m2": "The energy to part the interface into two relaxed slabs, with the film still strained.", "shortest_distance_across_A": "The shortest distance between an atom of the substrate and one of the film.", "interface_dipole_eV": "How far joining raises the film's levels against the substrate's, from where a common vacuum level puts them."}, "search": ["the learned potential PET-MAD, with D3's dispersion, relaxed 32 placings, and has a work of separation of 1.09 J/m² for this one", "PrNbO₄ ends, before relaxing and in one cell of its face, in PrO, O at 0.5 Å, O at 0.8 Å, NbO at 1.4 Å", "GeO₂ ends, before relaxing and in one cell of its face, in O₂, Ge₂ at 0.7 Å, O₂ at 1.5 Å, O₂ at 2.4 Å", "the potential has no spin, and was given La in place of Pr"], "other_endings": [], "bonding": "shortest distance across 1.85 Å (Ge–O, the film's atom first); contacts within 1.17 times their covalent radii and 0.7 Å of both atoms' shortest: Ge–O 3.1 per nm² at 1.85–1.87 Å, O–Pr 6.1 per nm² at 2.36–2.98 Å", "structure": {"cell_A": [[5.19, 0.0, 0.0], [0.367, 12.628, 0.0], [0.0, 0.0, 53.76]], "symbols": "Pr O O O Nb O O Nb O O O Pr Pr O O O Nb O O Nb O O O Pr Pr O O O Nb O O Nb O O O Pr Pr O O O Nb O O Nb O O O Pr Pr O O O Nb O O Nb O O O Pr Pr O O O Nb O O Nb O O O Pr Pr O O O Nb O O Nb O O O Pr Pr O O O Nb O O Nb O O O Pr O O Ge Ge O O O O Ge Ge O O O O Ge Ge O O O O Ge Ge O O O O Ge Ge O O O O Ge Ge O O O O Ge Ge O O O O Ge Ge O O O O Ge Ge O O O O Ge Ge O O O O Ge Ge O O O O Ge Ge O O O O Ge Ge O O O O Ge Ge O O O O Ge Ge O O O O Ge Ge O O O O Ge Ge O O O O Ge Ge O O O O Ge Ge O O O O Ge Ge O O O O Ge Ge O O O O Ge Ge O O O O Ge Ge O O O O Ge Ge O O", "substrate_atoms": 96, "positions_from_the_learned_potential_A": [[2.65, 4.46, 7.53], [1.42, 0.03, 7.22], [3.52, 2.29, 7.85], [0.99, 2.91, 8.16], [2.38, 0.92, 8.49], [1.3, 5.9, 8.8], [3.82, 4.45, 9.45], [5.04, 3.01, 9.66], [1.3, 1.08, 10.08], [3.95, 1.77, 10.6], [1.0, 3.74, 10.92], [2.39, 5.82, 11.02], [2.21, 2.14, 12.32], [3.61, 4.18, 12.38], [0.73, 6.17, 12.81], [0.54, 0.53, 13.13], [4.81, 4.85, 13.63], [0.81, 3.46, 13.88], [3.43, 2.11, 14.43], [4.63, 0.72, 14.68], [3.7, 5.03, 15.17], [1.11, 5.71, 15.5], [0.63, 1.39, 15.92], [2.03, 3.43, 15.98], [4.63, 6.07, 17.26], [3.25, 1.8, 17.32], [0.36, 3.8, 17.74], [2.96, 4.47, 18.07], [4.44, 2.48, 18.56], [0.45, 1.08, 18.81], [0.65, 6.04, 19.36], [1.85, 4.65, 19.61], [3.33, 2.66, 20.11], [0.74, 3.33, 20.43], [3.04, 5.3, 20.84], [1.68, 1.04, 20.97], [4.29, 3.66, 22.24], [0.3, 5.78, 22.41], [5.05, 1.38, 22.5], [2.55, 2.13, 23.09], [4.06, 0.13, 23.53], [2.71, 4.93, 23.74], [0.3, 3.59, 24.46], [1.62, 2.22, 24.77], [2.85, 0.3, 24.93], [0.32, 0.95, 25.22], [2.71, 2.78, 26.18], [4.02, 5.01, 25.67], [5.43, 10.78, 7.53], [4.2, 6.34, 7.22], [1.11, 8.6, 7.85], [3.77, 9.22, 8.16], [5.16, 7.24, 8.49], [4.08, 12.22, 8.8], [1.41, 10.77, 9.45], [2.63, 9.33, 9.66], [4.08, 7.39, 10.08], [1.54, 8.08, 10.6], [3.78, 10.05, 10.92], [5.17, 12.13, 11.02], [4.99, 8.45, 12.32], [1.2, 10.49, 12.38], [3.51, 12.49, 12.81], [3.32, 6.85, 13.13], [2.4, 11.17, 13.63], [3.59, 9.77, 13.88], [1.02, 8.42, 14.43], [2.21, 7.03, 14.68], [1.29, 11.35, 15.17], [3.88, 12.02, 15.5], [3.41, 7.7, 15.92], [4.81, 9.74, 15.98], [2.21, 12.39, 17.26], [0.84, 8.12, 17.32], [3.14, 10.11, 17.74], [0.54, 10.78, 18.07], [2.03, 8.79, 18.56], [3.23, 7.4, 18.81], [3.43, 12.36, 19.36], [4.63, 10.97, 19.61], [0.92, 8.97, 20.11], [3.52, 9.64, 20.43], [0.65, 11.59, 20.84], [4.41, 7.37, 21.0], [1.86, 10.0, 22.29], [3.25, 12.0, 22.28], [2.45, 7.68, 22.44], [5.18, 8.53, 23.31], [1.6, 6.44, 23.6], [0.4, 11.31, 23.79], [3.01, 9.84, 24.6], [4.31, 8.56, 24.96], [0.5, 6.68, 25.12], [3.1, 7.16, 25.07], [5.26, 9.65, 26.39], [1.56, 11.47, 25.83], [3.98, 10.14, 46.54], [1.38, 10.64, 46.51], [2.84, 11.22, 45.65], [5.4, 9.54, 45.66], [1.68, 8.49, 44.99], [4.25, 8.07, 44.98], [0.34, 10.19, 43.96], [2.95, 10.58, 43.95], [4.45, 11.49, 43.25], [1.79, 9.3, 43.25], [3.22, 8.48, 42.46], [0.61, 8.1, 42.48], [1.88, 10.19, 41.56], [4.5, 10.61, 41.55], [0.79, 11.46, 40.79], [3.32, 9.36, 40.79], [4.76, 8.51, 40.02], [2.16, 8.1, 40.02], [3.43, 10.2, 39.1], [0.85, 10.61, 39.09], [2.34, 11.46, 38.33], [4.88, 9.36, 38.33], [1.13, 8.51, 37.56], [3.71, 8.1, 37.56], [4.99, 10.2, 36.64], [2.4, 10.61, 36.63], [3.9, 11.46, 35.87], [1.24, 9.36, 35.87], [2.68, 8.51, 35.1], [5.26, 8.1, 35.11], [1.35, 10.2, 34.18], [3.96, 10.61, 34.18], [5.45, 11.46, 33.41], [2.79, 9.36, 33.41], [4.22, 8.5, 32.62], [1.59, 8.14, 32.63], [2.93, 10.21, 31.7], [0.32, 10.62, 31.64], [1.83, 11.42, 30.9], [4.36, 9.36, 30.92], [0.51, 8.47, 30.09], [3.11, 8.14, 30.24], [4.43, 10.1, 29.03], [1.96, 10.74, 29.18], [3.48, 11.68, 28.62], [0.4, 8.96, 28.11], [2.03, 8.45, 27.66], [4.49, 7.61, 27.55], [3.85, 5.93, 46.54], [1.26, 6.43, 46.51], [2.71, 7.01, 45.65], [5.28, 5.33, 45.66], [1.55, 4.29, 44.99], [4.13, 3.86, 44.98], [0.22, 5.99, 43.96], [2.83, 6.37, 43.95], [4.33, 7.28, 43.25], [1.67, 5.09, 43.25], [3.1, 4.27, 42.46], [0.49, 3.89, 42.48], [1.76, 5.98, 41.56], [4.37, 6.4, 41.55], [0.67, 7.25, 40.79], [3.2, 5.15, 40.79], [4.64, 4.3, 40.02], [2.03, 3.9, 40.02], [3.31, 6.0, 39.1], [0.73, 6.4, 39.09], [2.22, 7.25, 38.33], [4.75, 5.15, 38.33], [1.0, 4.3, 37.56], [3.59, 3.9, 37.56], [4.86, 6.0, 36.64], [2.28, 6.4, 36.63], [3.77, 7.25, 35.87], [1.12, 5.15, 35.87], [2.56, 4.3, 35.1], [5.14, 3.9, 35.11], [1.23, 6.0, 34.18], [3.83, 6.4, 34.18], [5.33, 7.25, 33.41], [2.67, 5.15, 33.41], [4.09, 4.29, 32.62], [1.5, 3.89, 32.64], [2.72, 6.02, 31.74], [5.35, 6.4, 31.73], [1.6, 7.29, 30.99], [4.15, 5.18, 30.98], [0.42, 4.27, 30.28], [3.01, 3.9, 30.17], [4.26, 5.98, 29.31], [1.67, 6.42, 29.31], [3.1, 7.36, 28.62], [0.6, 5.04, 28.67], [2.03, 4.61, 27.69], [4.63, 3.96, 27.73], [3.73, 1.72, 46.54], [1.14, 2.23, 46.51], [2.59, 2.8, 45.65], [5.16, 1.12, 45.66], [1.43, 0.08, 44.99], [4.37, 12.28, 44.98], [0.1, 1.78, 43.96], [2.71, 2.16, 43.95], [4.2, 3.07, 43.25], [1.54, 0.88, 43.25], [2.97, 0.06, 42.46], [0.74, 12.31, 42.48], [1.64, 1.78, 41.56], [4.25, 2.19, 41.55], [0.54, 3.04, 40.79], [3.08, 0.94, 40.79], [4.52, 0.09, 40.02], [2.28, 12.31, 40.02], [3.19, 1.79, 39.1], [0.61, 2.19, 39.09], [2.1, 3.04, 38.33], [4.63, 0.94, 38.33], [0.88, 0.09, 37.56], [3.83, 12.31, 37.56], [4.74, 1.79, 36.64], [2.16, 2.19, 36.63], [3.65, 3.04, 35.87], [0.99, 0.94, 35.87], [2.44, 0.09, 35.1], [5.39, 12.31, 35.11], [1.11, 1.79, 34.18], [3.71, 2.19, 34.18], [5.2, 3.04, 33.41], [2.55, 0.94, 33.41], [4.01, 0.12, 32.64], [1.75, 12.29, 32.62], [2.65, 1.8, 31.7], [0.08, 2.21, 31.71], [1.57, 3.04, 30.97], [4.13, 1.01, 30.97], [0.4, 0.16, 30.23], [3.4, 12.36, 30.27], [4.17, 1.81, 29.13], [1.57, 2.3, 29.1], [3.07, 3.21, 28.4], [0.5, 0.83, 28.56], [1.97, 0.2, 27.7], [4.95, 12.28, 27.7]], "relaxed_positions_A": [[2.65, 4.46, 7.53], [1.42, 0.03, 7.22], [3.52, 2.29, 7.85], [0.99, 2.91, 8.16], [2.38, 0.92, 8.49], [1.3, 5.9, 8.8], [3.82, 4.45, 9.45], [5.04, 3.01, 9.66], [1.3, 1.08, 10.08], [3.95, 1.77, 10.6], [1.0, 3.74, 10.92], [2.39, 5.82, 11.02], [2.21, 2.14, 12.32], [3.61, 4.18, 12.38], [0.73, 6.17, 12.81], [0.54, 0.53, 13.13], [4.81, 4.85, 13.63], [0.81, 3.46, 13.88], [3.43, 2.11, 14.43], [4.63, 0.72, 14.68], [3.7, 5.03, 15.17], [1.11, 5.71, 15.5], [0.63, 1.39, 15.92], [2.03, 3.43, 15.98], [4.63, 6.07, 17.26], [3.25, 1.8, 17.32], [0.36, 3.8, 17.74], [2.96, 4.47, 18.07], [4.44, 2.48, 18.56], [0.45, 1.08, 18.81], [0.65, 6.04, 19.36], [1.85, 4.65, 19.61], [3.33, 2.66, 20.11], [0.74, 3.33, 20.43], [3.03, 5.3, 20.88], [1.67, 1.05, 20.91], [4.29, 3.65, 22.19], [0.31, 5.74, 22.41], [5.05, 1.39, 22.45], [2.56, 2.12, 23.08], [4.05, 0.14, 23.43], [2.8, 4.87, 23.76], [0.42, 3.6, 24.45], [1.69, 2.23, 24.77], [2.91, 0.33, 24.91], [0.38, 1.0, 25.17], [2.8, 2.71, 26.29], [4.23, 5.15, 25.55], [5.43, 10.78, 7.53], [4.2, 6.34, 7.22], [1.11, 8.6, 7.85], [3.77, 9.22, 8.16], [5.16, 7.24, 8.49], [4.08, 12.22, 8.8], [1.41, 10.77, 9.45], [2.63, 9.33, 9.66], [4.08, 7.39, 10.08], [1.54, 8.08, 10.6], [3.78, 10.05, 10.92], [5.17, 12.13, 11.02], [4.99, 8.45, 12.32], [1.2, 10.49, 12.38], [3.51, 12.49, 12.81], [3.32, 6.85, 13.13], [2.4, 11.17, 13.63], [3.59, 9.77, 13.88], [1.02, 8.42, 14.43], [2.21, 7.03, 14.68], [1.29, 11.35, 15.17], [3.88, 12.02, 15.5], [3.41, 7.7, 15.92], [4.81, 9.74, 15.98], [2.21, 12.39, 17.26], [0.84, 8.12, 17.32], [3.14, 10.11, 17.74], [0.54, 10.78, 18.07], [2.03, 8.79, 18.56], [3.23, 7.4, 18.81], [3.43, 12.36, 19.36], [4.63, 10.97, 19.61], [0.92, 8.97, 20.11], [3.52, 9.64, 20.43], [0.64, 11.61, 20.85], [4.44, 7.37, 20.94], [1.85, 10.0, 22.2], [3.2, 12.01, 22.24], [2.45, 7.66, 22.36], [5.1, 8.64, 23.12], [1.7, 6.39, 23.5], [0.39, 11.33, 23.73], [2.97, 9.88, 24.51], [4.33, 8.64, 24.8], [0.61, 6.82, 24.99], [3.19, 7.19, 24.94], [5.29, 9.67, 26.27], [1.58, 11.47, 25.7], [3.97, 10.15, 46.36], [1.38, 10.66, 46.32], [2.83, 11.23, 45.46], [5.39, 9.55, 45.48], [1.67, 8.51, 44.81], [4.24, 8.08, 44.79], [0.34, 10.21, 43.77], [2.94, 10.59, 43.76], [4.44, 11.5, 43.07], [1.78, 9.31, 43.06], [3.21, 8.49, 42.27], [0.61, 8.11, 42.29], [1.87, 10.2, 41.37], [4.49, 10.62, 41.37], [0.78, 11.47, 40.6], [3.32, 9.37, 40.6], [4.76, 8.52, 39.83], [2.15, 8.12, 39.84], [3.43, 10.22, 38.91], [0.84, 10.62, 38.91], [2.33, 11.47, 38.14], [4.87, 9.37, 38.14], [1.12, 8.52, 37.37], [3.7, 8.12, 37.38], [4.98, 10.22, 36.45], [2.4, 10.62, 36.45], [3.89, 11.47, 35.68], [1.23, 9.37, 35.68], [2.67, 8.52, 34.91], [5.26, 8.12, 34.92], [1.34, 10.22, 33.99], [3.95, 10.62, 33.99], [5.44, 11.47, 33.23], [2.78, 9.37, 33.22], [4.22, 8.53, 32.45], [1.59, 8.15, 32.46], [2.91, 10.23, 31.54], [0.31, 10.63, 31.48], [1.81, 11.43, 30.72], [4.35, 9.38, 30.73], [0.51, 8.49, 29.93], [3.11, 8.16, 30.08], [4.41, 10.1, 28.87], [1.96, 10.72, 29.02], [3.48, 11.68, 28.46], [0.42, 8.97, 27.95], [2.05, 8.45, 27.5], [4.52, 7.6, 27.39], [3.85, 5.94, 46.36], [1.25, 6.45, 46.32], [2.71, 7.02, 45.46], [5.27, 5.34, 45.48], [1.55, 4.3, 44.81], [4.12, 3.87, 44.79], [0.22, 6.0, 43.77], [2.82, 6.38, 43.76], [4.32, 7.29, 43.07], [1.66, 5.1, 43.06], [3.09, 4.28, 42.27], [0.48, 3.9, 42.29], [1.75, 6.0, 41.37], [4.37, 6.41, 41.37], [0.66, 7.26, 40.6], [3.19, 5.16, 40.6], [4.63, 4.31, 39.83], [2.03, 3.91, 39.84], [3.3, 6.01, 38.91], [0.72, 6.41, 38.91], [2.21, 7.26, 38.14], [4.75, 5.16, 38.14], [1.0, 4.31, 37.37], [3.58, 3.91, 37.38], [4.86, 6.01, 36.45], [2.27, 6.41, 36.45], [3.77, 7.26, 35.68], [1.11, 5.16, 35.68], [2.55, 4.31, 34.91], [5.13, 3.91, 34.92], [1.22, 6.01, 33.99], [3.83, 6.41, 33.99], [5.32, 7.26, 33.23], [2.66, 5.16, 33.22], [4.08, 4.29, 32.45], [1.5, 3.9, 32.47], [2.73, 6.03, 31.57], [5.35, 6.4, 31.57], [1.6, 7.3, 30.82], [4.13, 5.16, 30.79], [0.44, 4.3, 30.11], [3.02, 3.9, 29.96], [4.27, 6.01, 29.17], [1.68, 6.43, 29.17], [3.11, 7.36, 28.45], [0.6, 5.07, 28.51], [2.02, 4.71, 27.5], [4.64, 4.02, 27.57], [3.73, 1.73, 46.36], [1.13, 2.24, 46.32], [2.58, 2.81, 45.46], [5.15, 1.13, 45.48], [1.42, 0.09, 44.81], [4.36, 12.29, 44.79], [0.09, 1.79, 43.77], [2.7, 2.17, 43.76], [4.2, 3.08, 43.07], [1.54, 0.89, 43.06], [2.97, 0.08, 42.27], [0.73, 12.32, 42.29], [1.63, 1.79, 41.37], [4.24, 2.2, 41.37], [0.54, 3.05, 40.6], [3.07, 0.95, 40.6], [4.51, 0.1, 39.83], [2.27, 12.32, 39.84], [3.18, 1.8, 38.91], [0.6, 2.2, 38.91], [2.09, 3.05, 38.14], [4.62, 0.95, 38.14], [0.87, 0.1, 37.37], [3.83, 12.32, 37.38], [4.73, 1.8, 36.45], [2.15, 2.2, 36.45], [3.64, 3.05, 35.68], [0.99, 0.95, 35.68], [2.43, 0.1, 34.91], [5.38, 12.32, 34.92], [1.1, 1.8, 33.99], [3.71, 2.2, 33.99], [5.2, 3.05, 33.23], [2.54, 0.95, 33.22], [4.0, 0.13, 32.46], [1.75, 12.31, 32.45], [2.65, 1.82, 31.53], [0.09, 2.23, 31.53], [1.59, 3.06, 30.76], [4.12, 1.04, 30.77], [0.4, 0.18, 30.06], [3.4, 12.36, 30.11], [4.16, 1.82, 28.95], [1.55, 2.32, 28.92], [3.04, 3.19, 28.07], [0.48, 0.85, 28.38], [1.97, 0.19, 27.56], [4.95, 12.26, 27.54]], "largest_force_eV_per_A": 0.104}, "run_times": ["structure search with the learned potential PET-MAD and D3 (240 atoms): 1,189 s on 16 vCPUs (AMD EPYC).", "r²SCAN+rVV10 potentials and edges of a bulk crystal in our DFT code, 2 runs (6 to 12 atoms): 4 to 7 s each on 16 vCPUs (AMD EPYC).", "HSE06 band edges of a bulk crystal in our DFT code (12 atoms): 40 s on 16 vCPUs (AMD EPYC).", "HSE06 band edges of a bulk crystal in our DFT code (6 atoms): 5 s on 16 vCPUs (AMD EPYC).", "r²SCAN+rVV10 relaxation of a slab in our DFT code, 4 runs (96 to 240 atoms): 149 to 3,253 s each on 16 vCPUs (AMD EPYC, Intel Xeon).", "r²SCAN+rVV10 single point of a slab in our DFT code, 3 runs (96 to 240 atoms): 38 to 302 s each on 16 vCPUs (Intel Xeon)."]}